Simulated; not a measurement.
{"material": "amorphous Si₈₆Ta₁₄ oxynitride with 22% N", "family": "silicate, aluminate and oxynitride glasses", "design": {"Al": 0, "Mg": 0, "Sr": 0, "La": 0, "Y": 0, "Sc": 0, "Ta": 14, "Ti": 0, "nitrogen": 22}, "nominal_atomic_percent": {"Si": 30.02, "Ta": 4.89, "O": 50.77, "N": 14.32}, "method": "One small cell of this glass, which a learned potential quenched from the melt. r²SCAN in the DFT code relaxed the atoms without spin, in a cell whose volume the potential had set, and HSE06 was run on the result. A gap lies between a cell's highest filled and lowest empty levels at Γ, so tail and defect states count. The formation energy is from the elements' crystals and O₂ and N₂ molecules, with no correction. The quench is many orders of magnitude faster than any real melt's, and the glass has no hydrogen or pores, so a deposited film may be denser or lighter. This composition may crystallise, unmix or lose nitrogen when it is really melted.", "check_against_measurements": "None of these values has been checked against measurements.", "atoms_in_the_cell": {"N": 12, "O": 42, "Si": 25, "Ta": 4}, "shows_crystalline_order": false, "formation_energy_ev_per_atom": -2.417, "r2scan_gap_ev": 2.608, "hse06_gap_ev": 3.541, "relaxation": {"converged": true, "steps": 9, "energy_change_ev": -0.256, "largest_force_left_ev_per_angstrom": 0.056}, "structure_from_the_learned_potential": {"cubic_cell_side_angstrom": 10.564, "positions_angstrom": {"N": [[4.729, 9.707, 6.763], [1.327, 4.554, 0.175], [4.79, 0.886, 4.945], [3.742, 5.982, 10.475], [3.814, 8.892, 9.524], [10.45, 9.789, 3.577], [0.403, 8.312, 6.019], [7.981, 4.8, 7.034], [7.682, 6.039, 9.951], [8.506, 7.384, 7.31], [4.567, 8.465, 1.318], [2.059, 7.471, 1.023]], "O": [[2.504, 5.457, 2.555], [8.06, 10.523, 1.467], [2.394, 10.316, 2.163], [6.252, 6.594, 5.88], [5.489, 7.368, 8.232], [1.976, 2.601, 8.737], [3.808, 1.942, 2.698], [5.918, 4.383, 9.397], [10.33, 6.617, 10.352], [5.242, 3.655, 4.003], [10.378, 3.803, 6.366], [9.196, 1.703, 2.791], [6.236, 4.562, 1.729], [6.766, 0.974, 6.952], [9.215, 4.503, 0.888], [7.033, 8.217, 1.977], [5.336, 6.428, 3.158], [2.315, 3.129, 6.119], [3.734, 3.415, 10.472], [2.824, 9.125, 4.933], [7.492, 5.051, 3.96], [2.934, 7.822, 7.283], [5.252, 8.92, 3.925], [8.499, 8.536, 10.304], [8.849, 7.578, 4.491], [0.048, 8.531, 8.653], [3.687, 4.434, 8.055], [0.902, 4.537, 4.255], [9.886, 4.241, 8.931], [0.136, 9.237, 0.614], [8.897, 2.151, 7.598], [2.35, 6.559, 5.108], [4.273, 1.9, 7.467], [8.784, 0.856, 5.186], [1.89, 1.874, 0.785], [6.49, 1.608, 2.884], [9.05, 10.051, 7.289], [7.621, 2.411, 0.617], [0.552, 1.881, 4.561], [6.328, 9.792, 10.319], [4.222, 0.597, 0.501], [0.668, 7.298, 3.415]], "Si": [[5.116, 2.029, 3.666], [9.92, 0.88, 4.009], [3.09, 1.095, 1.551], [4.328, 4.645, 9.563], [10.277, 4.993, 10.332], [5.186, 0.823, 6.645], [3.059, 2.996, 7.558], [6.004, 4.933, 3.294], [2.12, 7.98, 5.915], [4.371, 9.726, 5.028], [7.484, 9.222, 0.759], [5.542, 7.962, 2.628], [4.78, 9.712, 0.122], [7.82, 1.475, 1.937], [4.31, 8.47, 7.918], [2.134, 3.086, 10.298], [9.232, 3.751, 7.507], [9.735, 8.559, 7.287], [1.631, 5.899, 3.841], [2.331, 5.736, 0.947], [3.557, 7.665, 0.172], [10.041, 8.171, 10.099], [8.376, 0.855, 6.758], [0.904, 3.284, 5.314], [10.256, 8.337, 4.456]], "Ta": [[1.172, 8.931, 2.086], [7.363, 4.349, 0.296], [7.134, 6.332, 8.201], [7.903, 6.154, 5.493]]}}, "structure_relaxed_by_dft": {"cubic_cell_side_angstrom": 10.564, "positions_angstrom": {"N": [[4.763, 9.714, 6.773], [1.288, 4.553, 0.152], [4.82, 0.887, 4.948], [3.72, 5.971, 10.475], [3.847, 8.872, 9.526], [10.474, 9.805, 3.586], [0.441, 8.327, 6.019], [7.855, 4.803, 7.07], [7.72, 5.974, 9.93], [8.575, 7.399, 7.293], [4.543, 8.462, 1.34], [2.044, 7.467, 1.028]], "O": [[2.494, 5.449, 2.524], [8.102, 10.469, 1.536], [2.391, 10.314, 2.122], [6.326, 6.75, 5.774], [5.495, 7.338, 8.202], [1.947, 2.563, 8.766], [3.812, 1.914, 2.698], [5.876, 4.271, 9.473], [10.336, 6.62, 10.341], [5.259, 3.644, 3.967], [10.252, 3.896, 6.275], [9.203, 1.715, 2.795], [6.271, 4.592, 1.727], [6.766, 1.002, 6.961], [9.209, 4.428, 0.833], [7.012, 8.176, 1.972], [5.321, 6.409, 3.167], [2.23, 3.145, 6.174], [3.668, 3.417, 10.532], [2.873, 9.138, 4.938], [7.505, 5.046, 3.982], [2.969, 7.811, 7.27], [5.284, 8.933, 3.923], [8.473, 8.518, 10.295], [8.892, 7.562, 4.484], [0.07, 8.6, 8.68], [3.656, 4.396, 8.101], [0.927, 4.559, 4.253], [9.882, 4.27, 8.87], [0.084, 9.22, 0.647], [8.909, 2.175, 7.582], [2.403, 6.573, 5.091], [4.229, 1.88, 7.459], [8.767, 0.873, 5.18], [1.854, 1.878, 0.814], [6.495, 1.573, 2.868], [9.07, 10.071, 7.27], [7.622, 2.37, 0.627], [0.53, 1.903, 4.583], [6.337, 9.803, 10.374], [4.209, 0.603, 0.482], [0.71, 7.327, 3.41]], "Si": [[5.137, 2.014, 3.651], [9.909, 0.896, 4.016], [3.09, 1.113, 1.524], [4.31, 4.598, 9.597], [10.234, 4.995, 10.291], [5.19, 0.834, 6.651], [3.021, 2.979, 7.582], [6.044, 4.935, 3.303], [2.155, 7.993, 5.903], [4.418, 9.731, 5.04], [7.488, 9.203, 0.792], [5.531, 7.948, 2.642], [4.78, 9.7, 0.142], [7.838, 1.446, 1.934], [4.34, 8.456, 7.912], [2.09, 3.08, 10.312], [9.166, 3.784, 7.476], [9.775, 8.585, 7.295], [1.668, 5.913, 3.827], [2.293, 5.739, 0.918], [3.568, 7.655, 0.179], [10.021, 8.171, 10.093], [8.375, 0.875, 6.76], [0.85, 3.322, 5.321], [10.272, 8.349, 4.459]], "Ta": [[1.178, 8.94, 2.082], [7.344, 4.299, 0.271], [7.206, 6.368, 8.218], [7.933, 6.164, 5.51]]}}, "run_times": ["a learned potential's quench at 7 K/ps in LAMMPS, 4 melts to a run, 4 runs (398 to 404 atoms): 4,102 to 4,145 s each on 4 vCPUs (AMD EPYC).", "a learned potential's quench of 6 small cells in LAMMPS (83 atoms): 204 s on 4 vCPUs (AMD EPYC).", "r²SCAN relaxation, 6 runs (83 atoms): 41 to 138 s each on 16 vCPUs (Intel Xeon).", "r²SCAN single point, 6 runs (83 atoms): 7 to 20 s each on 16 vCPUs (Intel Xeon).", "HSE06 single point, 6 runs (83 atoms): 26 to 42 s each on 16 vCPUs (Intel Xeon)."]}